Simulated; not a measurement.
{"material": "I4/mcm CuAl₂(110) on F-43m AlAs(110)", "family": "metals on semiconductors and insulators", "design": {"substrate": "AlAs", "film": "CuAl2", "fit": 1}, "method": "One abrupt interface between two stoichiometric slabs in vacuum, at 0 K, with the film strained to the substrate. Indices are on the axes of each space group's standard setting. Each crystal was relaxed beforehand in r²SCAN+rVV10 in VASP. The learned potential PET-MAD ranked its faces and endings, and with D3 chose the arrangement, and but for magnetic metals and some other magnets set the film's thinning and inner displacements and each slab's far face, which DFT holds as they are. r²SCAN+rVV10 in our DFT code (PAW, 480 eV, dipole correction) relaxed up to 6 Å on each side of the interface, and the same atoms of each slab alone, for up to three pairs of endings. The values are those of the pair with the highest work of separation less the cost of its two cuts, which is the potential's less what the bare slabs gain in DFT. Band edges are those of the unstrained bulk crystals in HSE06, plus any spin–orbit shift from r²SCAN in VASP, lined up by the atoms' potentials in each slab's middle, and followed to the interface along any field there.", "check_against_measurements": {"summary": "The barriers were compared with published measurements on 249 pairs, whatever face was measured and with a pair's two barriers related by its measured gap, and were 0.45 eV off for electrons and 0.53 for holes (root mean square), with the largest misses on wide gaps. Their differences between two substrates under one metal beat predicting none, though for electrons only narrowly without the gaps of over 5 eV, but those between two metals on one substrate didn't: they were 0.44 eV off against 0.38, though 70% of those measured at 0.2 eV or more had the right sign. The works were compared with those of 62 pairs, mostly from liquid drops on ceramics or glass and then raised by 28% (the median by which the solid metals' calculated surface energies exceed their liquids' measured surface tensions), and were 0.76 J/m² too high on average, most of all on nitrides, SiC and diamond, and their differences were worse than predicting none (1.04 against 0.54 J/m²). The dipole is unchecked. Where two metals' barriers were calculated to differ by 0.65 eV or more, the measured difference was typically a third of that, so a ranking of metals is the calculation's, and may not hold in real contacts. The 25 electron barriers that were calculated at 0.6 eV or less, with 1.5 eV or more for holes, were 0.5 eV too low on average. About a fifth of the library was added after this comparison: most of its magnets, ordered alloys and semimetals, every crystal of over 24 atoms, and those with Pr, Nd or a noble gas. Eleven electron barriers with those metals, seven of them Cr's, were then 0.77 eV off, or 0.43 without Cr on BN, which was 2.2 eV too low. Three more were stopped unfinished.", "properties": {"electron barrier": {"bar": "missed, with an error in a change of substrate of 0.63 eV, against a bar of 0.40 and 1.31 for predicting no change", "least_change_taken_as_resolved": "0.65 eV"}, "hole barrier": {"bar": "missed, with an error in a change of substrate of 0.80 eV, against a bar of 0.40 and 1.71 for predicting no change", "least_change_taken_as_resolved": "0.8 eV"}}, "failed": {"a barrier's change between two metals on one substrate": "an error of 0.44 eV, against a bar of 0.40 and 0.38 for predicting no change", "work of separation": "an error in a change of 1.04 J/m², against a bar of 0.45 and 0.54 for predicting no change"}}, "known_limit": "Against measurements of liquid metals on crystals with a gap, this method's works of separation did worse than predicting no change. They are those of ideal, clean faces, and can be many times the measured ones, above all on diamond, SiC and nitrides. Our DFT code often warns that a k-mesh, which is shifted off Γ, lacks the crystal's symmetry. For 107 bulk crystals with that warning, the HSE06 gaps were within 0.1 eV of VASP's. Its effect on the slabs is untested.", "warnings": ["Nothing tests how far the two crystals would react in time, or whether this interface could be grown. Other faces, endings or oxygen contents can give very different values."], "substrate": {"formula": "AlAs", "space_group": "F-43m", "lattice_lengths_A": [5.667, 5.667, 5.667], "face": "(110)", "cells_in_the_ending": 1, "outer_planes_before_relaxing": "AlAs, AlAs at 2.0 Å", "on_the_relaxed_bare_face": "each element's outermost atom lies at a depth of 0.0 Å for As and 0.7 Å for Al", "hse06_gap_eV": 1.98, "r2scan_rvv10_gap_without_spin_orbit_coupling_eV": 1.76, "spin_orbit_coupling_included": true, "bare_ionisation_energy_eV": 5.74, "bare_electron_affinity_eV": 3.76}, "film": {"formula": "CuAl2", "space_group": "I4/mcm", "lattice_lengths_A": [5.99, 5.99, 4.791], "face": "(110)", "cells_in_the_ending": 1, "outer_planes_before_relaxing": "Al, Cu₂ at 0.8 Å, Al at 1.5 Å, Al₂ at 2.9 Å", "on_the_relaxed_bare_face": "each element's outermost atom lies at a depth of 0.0 Å for Al and 0.6 Å for Cu", "note": "The lattice lengths are the unstrained crystal's, and the bare levels the strained film's.", "bare_work_function_eV": 4.41}, "fit": "7 cells of CuAl₂(110) on 6 of AlAs(110), with [1-13] along [1-10], in 136.3 Å² and 234 atoms; the film is strained by +0.0% and −4.1% in the plane and +1.6% along its normal", "values": {"electron_barrier_eV": 0.85, "hole_barrier_eV": 1.13, "work_of_separation_J_per_m2": 1.08, "shortest_distance_across_A": 2.39, "interface_dipole_eV": -0.21}, "standard_errors": {}, "definitions": {"electron_barrier_eV": "The substrate's conduction edge less the Fermi level.", "hole_barrier_eV": "The Fermi level less the substrate's valence edge.", "work_of_separation_J_per_m2": "The energy to part the interface into two relaxed slabs, with the film still strained.", "shortest_distance_across_A": "The shortest distance between an atom of the substrate and one of the film.", "interface_dipole_eV": "How far joining raises the film's levels against the substrate's, from where a common vacuum level puts them."}, "search": ["the learned potential PET-MAD, with D3's dispersion, relaxed 32 placings of 2 pairs of endings, and has a work of separation of 1.26 J/m² for this one", "AlAs ends, before relaxing and in one cell of its face, in AlAs, AlAs at 2.0 Å", "CuAl₂ ends, before relaxing and in one cell of its face, in Al, Cu₂ at 0.8 Å, Al at 1.5 Å, Al₂ at 2.9 Å"], "other_endings": ["in the same DFT with CuAl₂ ending in Al₂, Al at 1.3 Å, Cu₂ at 2.1 Å, Al at 2.9 Å, which ranks 0.07 J/m² behind: electron barrier 0.78 eV, hole barrier 1.20 eV, dipole −0.03 eV and work of separation 1.02 J/m², with a bare work function of 4.51 eV for CuAl₂ and Al–As nearest across (its joined cell's furthest atom, of Al, moved 0.51 Å)"], "bonding": "shortest distance across 2.39 Å (Al–As, the film's atom first); contacts within 1.17 times their covalent radii and 0.7 Å of both atoms' shortest: Al–As 4.4 per nm² at 2.39–2.62 Å, Cu–As 2.9 per nm² at 2.48–2.79 Å, Cu–Al 5.9 per nm² at 2.48–2.95 Å, Al–Al 2.2 per nm² at 2.72–2.75 Å", "structure": {"cell_A": [[-8.015, 0.0, 0.0], [-4.007, -17.002, 0.0], [0.0, 0.0, 43.2]], "symbols": "Al As Al As Al As Al As Al As Al As Al As Al As Al As Al As Al As Al As Al As Al As Al As Al As Al As Al As Al As Al As Al As Al As Al As Al As Al As Al As Al As Al As Al As Al As Al As Al As Al As Al As Al As Al As Al As Al As Al As Al As Al As Al As Al As Al As Al As Al As Al As Al As Al As Al As Al As Al As Al As Al As Al Al Al Cu Cu Al Al Al Al Cu Cu Al Al Al Al Cu Cu Al Al Al Al Cu Cu Al Al Al Al Cu Cu Al Al Al Al Cu Cu Al Al Al Al Cu Cu Al Al Al Al Cu Cu Al Al Al Al Cu Cu Al Al Al Al Cu Cu Al Al Al Al Cu Cu Al Al Al Al Cu Cu Al Al Al Al Cu Cu Al Al Al Al Cu Cu Al Al Al Al Cu Cu Al Al Al Al Cu Cu Al Al Al Al Cu Cu Al Al Al Al Cu Cu Al Al Al Al Cu Cu Al Al Al Al Cu Cu Al Al Al Al Cu Cu Al", "substrate_atoms": 108, "positions_from_the_learned_potential_A": [[-8.02, -11.76, 7.57], [-6.01, -7.25, 6.89], [-6.01, -8.49, 9.01], [-8.02, -9.91, 9.13], [-8.01, -11.35, 11.13], [-6.01, -7.11, 11.09], [-6.01, -8.5, 13.11], [-8.01, -9.92, 13.11], [-8.01, -11.33, 15.11], [-6.01, -7.08, 15.11], [-6.01, -8.5, 17.12], [-8.01, -9.92, 17.12], [-7.99, -11.33, 19.12], [-6.0, -7.07, 19.13], [-6.01, -8.41, 21.17], [-7.95, -9.89, 21.13], [-7.92, -11.23, 23.22], [-6.05, -6.91, 23.23], [-8.02, -6.1, 7.57], [-6.01, -1.59, 6.89], [-6.01, -2.82, 9.01], [-8.02, -4.24, 9.13], [-8.01, -5.68, 11.13], [-6.01, -1.44, 11.09], [-6.01, -2.83, 13.11], [-8.01, -4.25, 13.11], [-8.01, -5.67, 15.11], [-6.01, -1.42, 15.11], [-6.01, -2.83, 17.12], [-8.01, -4.25, 17.12], [-8.01, -5.67, 19.11], [-6.01, -1.4, 19.11], [-6.02, -2.82, 21.08], [-8.01, -4.21, 21.09], [-8.2, -5.34, 23.26], [-6.01, -1.53, 23.18], [-4.01, -11.76, 7.57], [-2.01, -7.25, 6.89], [-2.0, -8.49, 9.01], [-4.01, -9.91, 9.13], [-4.01, -11.35, 11.13], [-2.0, -7.11, 11.09], [-2.0, -8.5, 13.11], [-4.01, -9.92, 13.11], [-4.01, -11.33, 15.11], [-2.0, -7.08, 15.11], [-10.02, -8.5, 17.12], [-4.01, -9.92, 17.12], [-4.02, -11.3, 19.16], [-2.01, -7.07, 19.07], [-9.99, -8.59, 20.96], [-4.04, -9.87, 21.23], [-4.04, -11.33, 23.24], [-1.92, -6.99, 22.74], [-4.01, -6.1, 7.57], [-2.01, -1.59, 6.89], [-2.0, -2.82, 9.01], [-4.01, -4.24, 9.13], [-4.01, -5.68, 11.13], [-2.0, -1.44, 11.09], [-2.0, -2.83, 13.11], [-4.01, -4.25, 13.11], [-4.01, -5.67, 15.11], [-2.0, -1.42, 15.11], [-2.0, -2.83, 17.12], [-4.01, -4.25, 17.12], [-4.02, -5.65, 19.13], [-2.01, -1.36, 19.04], [-2.02, -2.9, 20.88], [-4.03, -4.22, 21.17], [-3.88, -5.6, 23.22], [-1.96, -1.44, 22.77], [-4.01, -0.43, 7.57], [-6.01, -12.92, 6.89], [-6.01, -14.15, 9.01], [-8.02, -15.58, 9.13], [-4.01, -0.01, 11.13], [-6.01, -12.78, 11.09], [-6.01, -14.17, 13.11], [-8.01, -15.58, 13.11], [-8.01, -17.0, 15.11], [-6.01, -12.75, 15.11], [-6.01, -14.17, 17.12], [-8.01, -15.58, 17.12], [-8.03, -16.99, 19.12], [-6.01, -12.76, 19.12], [-6.03, -14.27, 21.03], [-8.04, -15.64, 21.18], [-3.97, -0.06, 23.22], [-6.01, -12.89, 23.01], [-8.02, -0.43, 7.57], [-10.02, -12.92, 6.89], [-10.02, -14.15, 9.01], [-4.01, -15.58, 9.13], [-8.01, -0.01, 11.13], [-10.02, -12.78, 11.09], [-10.02, -14.17, 13.11], [-4.01, -15.58, 13.11], [-4.01, -17.0, 15.11], [-10.02, -12.75, 15.11], [-10.02, -14.17, 17.12], [-4.01, -15.58, 17.12], [-12.01, -16.99, 19.12], [-10.02, -12.72, 19.11], [-9.99, -14.2, 21.06], [-3.98, -15.59, 21.17], [-4.07, -16.94, 23.23], [-9.93, -12.62, 22.88], [-6.95, -8.82, 36.31], [-5.68, -11.23, 36.31], [-4.32, -8.81, 35.11], [-8.32, -8.81, 34.15], [-6.32, -7.6, 34.12], [-6.32, -10.03, 33.4], [-4.92, -7.63, 32.01], [-3.71, -9.99, 32.01], [-6.32, -10.03, 30.69], [-6.31, -7.58, 29.88], [-8.31, -8.81, 29.88], [-4.31, -8.81, 29.1], [-6.9, -8.84, 27.74], [-5.71, -11.22, 27.75], [-4.28, -8.8, 26.44], [-4.32, -11.2, 25.69], [-10.31, -10.07, 25.66], [-6.27, -9.99, 24.94], [-2.94, -11.25, 36.31], [-9.69, -13.66, 36.31], [-8.32, -11.24, 35.11], [-4.31, -11.24, 34.15], [-10.32, -10.02, 34.12], [-10.33, -12.45, 33.4], [-8.93, -10.06, 32.01], [-7.71, -12.42, 32.01], [-10.32, -12.46, 30.69], [-10.32, -10.03, 29.93], [-4.32, -11.24, 29.9], [-8.32, -11.25, 29.1], [-2.94, -11.25, 27.81], [-9.72, -13.63, 27.8], [-8.31, -11.27, 26.42], [-8.28, -13.69, 25.72], [-6.3, -12.48, 25.6], [-10.36, -12.51, 25.23], [-10.96, -16.11, 36.31], [-5.68, -1.52, 36.31], [-8.32, -16.1, 35.11], [-4.31, -16.1, 34.15], [-10.32, -14.88, 34.12], [-6.32, -0.31, 33.4], [-8.93, -14.92, 32.01], [-3.71, -0.28, 32.01], [-6.32, -0.31, 30.69], [-10.31, -14.9, 29.91], [-4.32, -16.11, 29.89], [-8.3, -16.1, 28.97], [-10.97, -16.14, 27.81], [-5.69, -1.5, 27.72], [-8.15, -16.08, 26.21], [-4.22, -1.53, 25.65], [-2.27, -0.28, 25.11], [-6.31, -0.26, 25.33], [-6.95, -13.68, 36.31], [-5.68, -16.09, 36.31], [-4.32, -13.67, 35.11], [-8.32, -13.67, 34.15], [-6.32, -12.45, 34.12], [-6.32, -14.88, 33.4], [-4.92, -12.49, 32.01], [-3.71, -14.85, 32.01], [-6.32, -14.88, 30.69], [-6.32, -12.46, 29.9], [-8.31, -13.69, 29.87], [-4.3, -13.67, 29.11], [-6.89, -13.75, 27.77], [-5.68, -16.16, 27.68], [-4.35, -13.74, 26.46], [-4.33, -16.08, 25.58], [-10.3, -14.91, 25.71], [-6.22, -14.8, 24.71], [-6.95, -3.96, 36.31], [-5.68, -6.38, 36.31], [-4.32, -3.95, 35.11], [-8.32, -3.95, 34.15], [-6.32, -2.74, 34.12], [-6.32, -5.17, 33.4], [-4.92, -2.77, 32.01], [-3.71, -5.13, 32.01], [-6.32, -5.17, 30.69], [-6.31, -2.74, 29.86], [-8.32, -3.95, 29.85], [-4.3, -3.95, 29.0], [-6.94, -3.93, 27.69], [-5.72, -6.32, 27.74], [-4.22, -3.92, 26.27], [-4.27, -6.41, 25.69], [-2.31, -5.21, 25.31], [-6.29, -5.17, 25.18], [-2.94, -1.54, 36.31], [-1.68, -3.95, 36.31], [-8.32, -1.53, 35.11], [-4.31, -1.52, 34.15], [-2.31, -0.31, 34.12], [-2.31, -2.74, 33.4], [-0.91, -0.34, 32.01], [-7.71, -2.7, 32.01], [-2.31, -2.74, 30.69], [-2.32, -0.31, 29.88], [-4.31, -1.53, 29.86], [-8.33, -1.52, 29.03], [-2.9, -1.6, 27.73], [-1.66, -3.99, 27.66], [-0.41, -1.61, 26.35], [-8.31, -4.03, 25.51], [-6.3, -2.72, 25.43], [-2.26, -2.84, 24.75], [-2.94, -6.39, 36.31], [-9.69, -8.8, 36.31], [-8.32, -6.38, 35.11], [-4.31, -6.38, 34.15], [-2.31, -5.17, 34.12], [-2.31, -7.6, 33.4], [-8.93, -5.2, 32.01], [-7.71, -7.56, 32.01], [-2.31, -7.6, 30.69], [-2.31, -5.16, 29.88], [-4.31, -6.37, 29.87], [-8.33, -6.38, 29.08], [-2.91, -6.42, 27.75], [-9.7, -8.8, 27.79], [-8.4, -6.45, 26.41], [-8.31, -8.88, 25.68], [-6.32, -7.63, 25.57], [-2.3, -7.74, 24.98]], "relaxed_positions_A": [[-8.02, -11.76, 7.57], [-6.01, -7.25, 6.89], [-6.01, -8.49, 9.01], [-8.02, -9.91, 9.13], [-8.01, -11.35, 11.13], [-6.01, -7.11, 11.09], [-6.01, -8.5, 13.11], [-8.01, -9.92, 13.11], [-8.01, -11.33, 15.11], [-6.01, -7.08, 15.11], [-6.01, -8.5, 17.12], [-8.01, -9.92, 17.12], [-8.0, -11.35, 19.12], [-6.01, -7.06, 19.11], [-6.04, -8.4, 21.14], [-7.96, -9.9, 21.1], [-7.92, -11.18, 23.21], [-6.1, -6.9, 23.18], [-8.02, -6.1, 7.57], [-6.01, -1.59, 6.89], [-6.01, -2.82, 9.01], [-8.02, -4.24, 9.13], [-8.01, -5.68, 11.13], [-6.01, -1.44, 11.09], [-6.01, -2.83, 13.11], [-8.01, -4.25, 13.11], [-8.01, -5.67, 15.11], [-6.01, -1.42, 15.11], [-6.01, -2.83, 17.12], [-8.01, -4.25, 17.12], [-8.01, -5.68, 19.12], [-6.02, -1.4, 19.11], [-6.03, -2.85, 21.07], [-8.02, -4.24, 21.1], [-8.26, -5.36, 23.29], [-6.02, -1.52, 23.16], [-4.01, -11.76, 7.57], [-2.01, -7.25, 6.89], [-2.0, -8.49, 9.01], [-4.01, -9.91, 9.13], [-4.01, -11.35, 11.13], [-2.0, -7.11, 11.09], [-2.0, -8.5, 13.11], [-4.01, -9.92, 13.11], [-4.01, -11.33, 15.11], [-2.0, -7.08, 15.11], [-10.02, -8.5, 17.12], [-4.01, -9.92, 17.12], [-4.03, -11.31, 19.17], [-2.02, -7.07, 19.06], [-10.0, -8.6, 20.94], [-4.07, -9.87, 21.21], [-4.03, -11.33, 23.23], [-1.95, -7.02, 22.72], [-4.01, -6.1, 7.57], [-2.01, -1.59, 6.89], [-2.0, -2.82, 9.01], [-4.01, -4.24, 9.13], [-4.01, -5.68, 11.13], [-2.0, -1.44, 11.09], [-2.0, -2.83, 13.11], [-4.01, -4.25, 13.11], [-4.01, -5.67, 15.11], [-2.0, -1.42, 15.11], [-2.0, -2.83, 17.12], [-4.01, -4.25, 17.12], [-4.02, -5.65, 19.15], [-2.01, -1.36, 19.03], [-2.02, -2.91, 20.88], [-4.04, -4.24, 21.18], [-3.89, -5.66, 23.25], [-1.93, -1.48, 22.79], [-4.01, -0.43, 7.57], [-6.01, -12.92, 6.89], [-6.01, -14.15, 9.01], [-8.02, -15.58, 9.13], [-4.01, -0.01, 11.13], [-6.01, -12.78, 11.09], [-6.01, -14.17, 13.11], [-8.01, -15.58, 13.11], [-8.01, -17.0, 15.11], [-6.01, -12.75, 15.11], [-6.01, -14.17, 17.12], [-8.01, -15.58, 17.12], [-8.04, -16.99, 19.14], [-6.01, -12.77, 19.12], [-6.05, -14.26, 21.06], [-8.04, -15.67, 21.22], [-3.92, -0.14, 23.26], [-6.02, -12.85, 23.05], [-8.02, -0.43, 7.57], [-10.02, -12.92, 6.89], [-10.02, -14.15, 9.01], [-4.01, -15.58, 9.13], [-8.01, -0.01, 11.13], [-10.02, -12.78, 11.09], [-10.02, -14.17, 13.11], [-4.01, -15.58, 13.11], [-4.01, -17.0, 15.11], [-10.02, -12.75, 15.11], [-10.02, -14.17, 17.12], [-4.01, -15.58, 17.12], [-12.02, -16.98, 19.14], [-10.03, -12.74, 19.11], [-9.99, -14.21, 21.07], [-4.0, -15.59, 21.18], [-4.09, -16.94, 23.26], [-9.93, -12.56, 22.82], [-6.95, -8.81, 36.4], [-5.68, -11.23, 36.4], [-4.31, -8.81, 35.2], [-8.32, -8.8, 34.23], [-6.31, -7.59, 34.21], [-6.31, -10.02, 33.49], [-4.92, -7.62, 32.1], [-3.7, -9.98, 32.1], [-6.31, -10.02, 30.78], [-6.31, -7.58, 29.95], [-8.3, -8.81, 29.92], [-4.3, -8.8, 29.15], [-6.9, -8.82, 27.76], [-5.68, -11.21, 27.79], [-4.28, -8.81, 26.47], [-4.29, -11.21, 25.69], [-10.3, -10.06, 25.69], [-6.26, -10.0, 25.0], [-2.94, -11.24, 36.4], [-9.69, -13.66, 36.4], [-8.32, -11.23, 35.2], [-4.31, -11.23, 34.23], [-10.32, -10.02, 34.21], [-10.32, -12.45, 33.49], [-8.92, -10.05, 32.1], [-7.71, -12.41, 32.1], [-10.32, -12.45, 30.78], [-10.32, -10.01, 29.99], [-4.31, -11.23, 29.94], [-8.32, -11.26, 29.17], [-2.92, -11.25, 27.84], [-9.69, -13.61, 27.86], [-8.3, -11.26, 26.49], [-8.26, -13.69, 25.79], [-6.3, -12.46, 25.64], [-10.31, -12.51, 25.2], [-10.95, -16.1, 36.4], [-5.68, -1.51, 36.4], [-8.32, -16.09, 35.2], [-4.31, -16.09, 34.23], [-10.32, -14.88, 34.21], [-6.31, -0.3, 33.49], [-8.92, -14.91, 32.1], [-3.7, -0.27, 32.1], [-6.31, -0.31, 30.78], [-10.31, -14.89, 29.99], [-4.31, -16.1, 29.94], [-8.3, -16.1, 29.09], [-10.95, -16.13, 27.85], [-5.68, -1.49, 27.76], [-8.17, -16.06, 26.31], [-4.22, -1.52, 25.71], [-2.28, -0.25, 25.28], [-6.29, -0.25, 25.32], [-6.95, -13.67, 36.4], [-5.68, -16.08, 36.4], [-4.31, -13.66, 35.2], [-8.32, -13.66, 34.23], [-6.31, -12.45, 34.21], [-6.31, -14.88, 33.49], [-4.92, -12.48, 32.1], [-3.7, -14.84, 32.1], [-6.31, -14.88, 30.78], [-6.31, -12.45, 29.97], [-8.3, -13.69, 29.95], [-4.31, -13.67, 29.15], [-6.88, -13.73, 27.83], [-5.66, -16.12, 27.75], [-4.33, -13.71, 26.48], [-4.31, -16.06, 25.59], [-10.28, -14.88, 25.77], [-6.24, -14.78, 24.77], [-6.95, -3.96, 36.4], [-5.68, -6.37, 36.4], [-4.31, -3.95, 35.2], [-8.32, -3.95, 34.23], [-6.31, -2.73, 34.21], [-6.31, -5.16, 33.49], [-4.92, -2.76, 32.1], [-3.7, -5.13, 32.1], [-6.31, -5.16, 30.78], [-6.31, -2.73, 29.93], [-8.31, -3.94, 29.91], [-4.3, -3.94, 29.1], [-6.94, -3.96, 27.73], [-5.7, -6.32, 27.77], [-4.23, -3.91, 26.36], [-4.26, -6.4, 25.73], [-2.31, -5.18, 25.39], [-6.25, -5.16, 25.14], [-2.94, -1.53, 36.4], [-1.67, -3.94, 36.4], [-8.32, -1.52, 35.2], [-4.31, -1.52, 34.23], [-2.31, -0.3, 34.21], [-2.31, -2.73, 33.49], [-0.91, -0.34, 32.1], [-7.71, -2.7, 32.1], [-2.3, -2.73, 30.78], [-2.31, -0.31, 29.96], [-4.31, -1.52, 29.93], [-8.33, -1.52, 29.09], [-2.89, -1.56, 27.78], [-1.66, -3.97, 27.71], [-0.37, -1.58, 26.41], [-8.29, -4.03, 25.53], [-6.28, -2.71, 25.44], [-2.25, -2.8, 24.82], [-2.94, -6.39, 36.4], [-9.69, -8.8, 36.4], [-8.32, -6.38, 35.2], [-4.31, -6.38, 34.23], [-2.31, -5.16, 34.21], [-2.31, -7.59, 33.49], [-8.92, -5.19, 32.1], [-7.71, -7.56, 32.1], [-2.3, -7.59, 30.78], [-2.3, -5.15, 29.95], [-4.31, -6.36, 29.92], [-8.32, -6.38, 29.12], [-2.89, -6.4, 27.79], [-9.69, -8.8, 27.81], [-8.36, -6.43, 26.45], [-8.3, -8.88, 25.68], [-6.3, -7.62, 25.55], [-2.29, -7.72, 24.98]], "largest_force_eV_per_A": 0.028}, "run_times": ["structure search with the learned potential PET-MAD and D3 (234 atoms): 519 s on 16 vCPUs (AMD EPYC).", "r²SCAN+rVV10 potentials and edges of a bulk crystal in our DFT code (2 atoms): 4 s on 16 vCPUs (AMD EPYC).", "HSE06 band edges of a bulk crystal in our DFT code (2 atoms): 6 s on 16 vCPUs (AMD EPYC).", "r²SCAN+rVV10 relaxation of a slab in our DFT code, 5 runs (108 to 234 atoms): 77 to 809 s each on 16 vCPUs (AMD EPYC, Intel Xeon).", "r²SCAN+rVV10 single point of a slab in our DFT code, 5 runs (108 to 234 atoms): 68 to 517 s each on 16 vCPUs (AMD EPYC, Intel Xeon)."]}